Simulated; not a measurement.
{"film": "amorphous In–Ga oxide (In:Ga = 3:1)", "defect": "one added O", "series": "Added O atoms in amorphous In–Ga oxide (In:Ga = 3:1), from site to site", "method": "Plane-wave PAW DFT in our DFT code, at the one k-point (¼, ¼, ¼) and at the film's own fixed lattice. r²SCAN found the structures, with the middle of a smooth cutoff at 330 eV in the searches and then at 540 eV. HSE06, DD-PBE0 and HISS are single points at those structures, at 510 eV. DD-PBE0 has 1/ε∞ = 0.255 of exact exchange, by the film's calculated ε∞, and HISS is a double range-separated hybrid. An even number of electrons was relaxed without spin, and then tested for a lower magnetic state in r²SCAN, but in the hybrids only at a peroxide's saddles with a narrow gap. \"HSE06, relaxed\" is no single point, but has each structure converged again in HSE06. At each charge DFT relaxed starting structures about the site. Where a first round of those gave a form of the wanted sort, with an even number of electrons, a learned potential proposed more. The lowest form of that sort was taken, which needn't be the lowest in the cell. Where hops were searched, it then settled, step by step, into any lower minimum that it reaches with its charge kept, either over less than 0.2 eV or, if that minimum is no hop away, by a way no higher than its lowest hop. The film wasn't annealed about it. At −2 the added O is an oxide ion like the rest, and is taken to be the one that is left over when all O are matched to the perfect film's sites by the least movement. At 0 two O are bonded, as a peroxide. The first starts lay within about 3.5 Å of the chosen O, and were followed wherever they relaxed to. The charge −1, which has one hole within 4.2 Å of the added O, was searched from their forms. A single hole counts as trapped if two atoms have at least 0.45 of its spin in r²SCAN, by Hirshfeld's moments. r²SCAN tends to spread a hole, and to distort the film too little about it. It may find none where a hybrid would, and the hybrids' single points may bind one too weakly. That, or a missed form, would make the correlation energy U too low. So a hole was also relaxed in HSE06 directly, with the metals pushed back from one O near the defect, and the spin set there. It began from r²SCAN's lowest minimum, or from the form with no hole, and r²SCAN's starts may include its result. In \"HSE06, relaxed\", levels and comparisons between sites take the lower of the two forms, unless that hole went over 4.2 Å away. Where it's over 0.1 eV the lower, those comparisons leave out the other methods' values that involve this charge, as a film's means always do. They leave out those values in every method where HSE06's hole didn't stay at the defect, and r²SCAN's lies over 0.2 eV above one that spread or went elsewhere. A hop moves the defect by over 1.5 Å, or changes which anions are bonded to each other. It keeps its charge all the way, and in r²SCAN has a barrier back of at least 0.15 eV. Ways on which the charge leaves for a band weren't aimed at, and don't count. An oxide ion often moves by pushing on the next, so any O within 3 Å of it may make that move. But where the spare's own place moves no more than 1.5 Å, it's called a rearrangement, and isn't ranked among the ion's hops. A peroxide's paths were searched without spin, so a lower one on which its two holes part would be missed. A hop's barrier is r²SCAN's highest saddle over the start, with no zero-point energy or correction for images. Where it has several, those within 0.1 eV of that one were tested too, and some lower ones, as where its prefactor is large. So was every saddle at which a peroxide's bond is over 1.6 Å long, or shared with a third O, as the hybrids raise those. Its rate adds the waiting time over any of them that lengthens the wait by a quarter or more in some method. An untested one may still be the slowest. A rate is along that one way, and counts no time in any minimum but the start. A hop's end may fall further. A single hop may be undone, so these aren't the activation energies of diffusion. Climbing-image nudged elastic bands (NEBs) ran towards the likeliest neighbouring minima. A saddle was sought at each hump, and any that converged was relaxed down both sides, until saddles, or NEBs with no hump, joined the two ends, or a few rounds had run. The lowest hops found are given, with each sort of end in turn. Rates are from harmonic transition-state theory with quantum modes and no thermal expansion, times Skodje and Truhlar's tunnelling factor for a parabolic barrier. A prefactor is one saddle's rate divided by exp(−barrier/kT), so it includes the zero-point energy, which the barrier leaves out. Every method's rate has r²SCAN's prefactor, in which any other mode within 15 cm⁻¹ of zero counts as 15. The modes are the whole cell's, at the lower cutoff. Structures and charges are r²SCAN's. A way that was still unjoined after a few rounds of NEBs was dropped, unless those put it under every joined hop, in which case more were run. In, Ga and Zn count as bonded to O, F or N within 2.65, 2.35 and 2.5 Å, and to Cl within 0.35 more. Two anions are bonded within 2.1 Å, or 2.3 with Cl. A metal's count of O leaves out an added O₂. Its bond to O is broken or made if it passes that length by 0.15 Å on both sides.", "film's_making": "The film is modelled by 8 cubic, periodic and stoichiometric cells of 180 atoms, with no surface and no hydrogen of their own. A learned potential cooled each from a melt, at 10 K/ps from 1,900 to 700 K, at no pressure. r²SCAN relaxed the cells to zero pressure, though a cube keeps a shear stress of about 1 GPa, and aged them: it put a vacancy (neutral, and +2) or a proton at each O, or a hydride beside each metal atom, relaxed, undid that and relaxed again, and kept any form that was over 0.04 eV lower with no O–O or metal–metal bond. A wider search can still find lower ones. A sputtered or ALD film isn't made so, and its structure may differ.", "known_errors": "At 14 sites of seven such defects in two compositions, r²SCAN's search was repeated with about twice the starts and paths. Two, of F and Cl in an O's place, found lower starts and hadn't ended. Of the others' 14 lowest barriers, eight stayed within 0.05 eV, and six fell, by 3 to 23%, so a lower hop is often missed. Converged again in cells four times as large, in r²SCAN at the lower cutoff, 13 barriers moved by 0.06 eV (root mean square; 4% of their mean), and one of them by about 20%. Another, which moves 26 atoms, didn't converge there. At the same structures, 94 r²SCAN barriers, none of them O₂'s, differed in VASP by 0.05 eV (root mean square; 4% of their mean), and the oxide ion's by 9%. Against the RPA at the same structures, 131 barriers of F, Cl, N₂ and the oxide ion differed by 8% in r²SCAN, 4% in HSE06, 5% in DD-PBE0 and 14% in HISS (root mean squares, over their mean of 1.3 eV). But 31 of a peroxide were on average 5% under the RPA's in r²SCAN, and 28% over it in HSE06, 33% in DD-PBE0 and 55% in HISS. These defects' prefactors weren't tested, and nor was the harmonic approximation.", "lab_check": "We know of no measured barrier or rate that is surely this defect's, so these values are unchecked.", "cell": {"atoms": "In54 Ga18 O108", "side_Å": 13.25, "film's_density_g/cm³": 6.51}, "site": "cell 8, site 91, an O that was chosen at random, apart from its cell's others", "charges": [{"charge": "−2", "start": {"it_is": "an oxide ion", "its_anions": [{"atom": "O", "its_metals_(and_how_many_O_each_has)": "Ga at 1.87 Å (4 O), Ga at 1.93 Å (6 O), In at 2.12 Å (6 O), In at 2.64 Å (7 O)", "Bader_charge_e": -1.32}]}, "other_charges'_lowest_forms,_with_electrons_at_the_conduction_edge": {"0": {"away_Å": 4.2, "over_this_start,_with_that_move_but_no_barrier_eV": {"r²SCAN": 0.75, "HSE06": 1.0, "DD-PBE0": 1.65, "HISS": 1.92, "HSE06, relaxed": 1.06}}, "−1": {"away_Å": 0.3, "over_this_start,_with_that_move_but_no_barrier_eV": {"r²SCAN": 0.93, "HSE06": 1.3, "DD-PBE0": 1.63, "HISS": 1.9, "HSE06, relaxed": 1.32}}}, "search": "22 relaxations at neighbouring places, 22 NEBs and 21 saddles, some of which may be the same", "hops": [{"hop": "the spare oxide ion moves on", "the_spare's_place_moves,_whichever_O_takes_it,_by_Å": 4.1, "saddles_on_the_way": 1, "film's_change": {"furthest_move": "O by 1.77 Å", "move_over_0.5_Å": "5 O", "bonds_broken": "5 In–O and 3 Ga–O", "bonds_made": "7 In–O and 1 Ga–O"}, "saddle": {"its_unstable_mode_moves_most": "O", "moving_O's_metals": "In at 2.16 Å (6 O), In at 2.16 Å (6 O), In at 2.17 Å (7 O)", "atoms_within_3.5_Å_of_the_moving_O_xyz": "O 0.00 0.00 0.00; In 0.81 2.00 0.04; In 0.04 -2.00 0.81; In -1.20 -0.11 -1.81; Ga -1.97 1.05 0.82; O -2.56 -0.55 -0.03; O -0.03 1.84 -1.93; In 2.62 -0.74 -0.23; O 1.92 -1.20 1.65; O 1.30 -2.51 -0.89; O -0.89 2.56 1.21; O 2.49 1.17 -1.13; O -1.15 -1.35 2.41; O -2.56 1.84 -0.83; O 0.73 -0.39 -3.19; O 1.77 2.04 1.95; Ga 1.58 1.28 -2.84", "imaginary_wavenumber_cm⁻¹": 121}, "end": {"it_is": "an oxide ion", "its_anions": [{"atom": "O", "its_metals_(and_how_many_O_each_has)": "In at 2.08 Å (6 O), In at 2.11 Å (6 O), In at 2.13 Å (6 O)", "Bader_charge_e": -1.3}]}, "end_over_the_start_eV": {"r²SCAN": -0.29, "HSE06": -0.17, "DD-PBE0": -0.17, "HISS": -0.1, "HSE06, relaxed": -0.18}, "barrier_eV": {"r²SCAN": 0.26, "HSE06": 0.34, "DD-PBE0": 0.34, "HISS": 0.43, "HSE06, relaxed": 0.34}, "barrier's_range_across_methods": {"eV": 0.18, "percent_of_their_mean": 51}, "zero-point_change_eV": -0.02, "rates": {"100 °C": {"prefactor_THz": 10.0, "log10_of_the_rate_per_second": {"r²SCAN": 9.5, "HSE06": 8.4, "DD-PBE0": 8.4, "HISS": 7.2, "HSE06, relaxed": 8.4}, "range_in_decades": 2.4}, "250 °C": {"prefactor_THz": 9.4, "log10_of_the_rate_per_second": {"r²SCAN": 10.5, "HSE06": 9.7, "DD-PBE0": 9.7, "HISS": 8.8, "HSE06, relaxed": 9.7}, "range_in_decades": 1.7}, "400 °C": {"prefactor_THz": 9.0, "log10_of_the_rate_per_second": {"r²SCAN": 11.0, "HSE06": 10.4, "DD-PBE0": 10.4, "HISS": 9.7, "HSE06, relaxed": 10.4}, "range_in_decades": 1.3}}}, {"hop": "the spare oxide ion moves on", "the_spare's_place_moves,_whichever_O_takes_it,_by_Å": 3.63, "saddles_on_the_way": 2, "film's_change": {"furthest_move": "O by 1.68 Å", "move_over_0.5_Å": "5 O", "bonds_broken": "2 In–O and 1 Ga–O", "bonds_made": "3 In–O and 1 Ga–O"}, "saddle": {"its_unstable_mode_moves_most": "O", "moving_O's_metals": "In at 2.12 Å (6 O), In at 2.17 Å (6 O), In at 2.18 Å (6 O)", "atoms_within_3.5_Å_of_the_moving_O_xyz": "O 0.00 0.00 0.00; In 0.10 -1.92 0.91; In 0.82 2.01 0.12; In -1.06 -0.06 -1.91; Ga -2.10 1.36 0.66; O -0.10 1.95 -1.85; In 2.67 -0.70 -0.19; O 1.98 -1.14 1.71; O -2.74 0.37 -0.75; O 1.34 -2.46 -0.82; O 2.49 1.22 -1.08; O -0.85 2.52 1.36; O -1.09 -1.31 2.55; O 0.78 -0.28 -3.20; O -1.77 -2.80 0.43; O 1.80 2.08 2.02; O -1.21 -2.05 -2.53", "imaginary_wavenumber_cm⁻¹": 126}, "end": {"it_is": "an oxide ion", "its_anions": [{"atom": "O", "its_metals_(and_how_many_O_each_has)": "In at 2.07 Å (5 O), Ga at 2.10 Å (5 O), In at 2.20 Å (5 O), In at 2.23 Å (7 O)", "Bader_charge_e": -1.27}]}, "end_over_the_start_eV": {"r²SCAN": 0.4, "HSE06": 0.45, "DD-PBE0": 0.46, "HISS": 0.56}, "barrier_eV": {"r²SCAN": 0.61, "HSE06": 0.64, "DD-PBE0": 0.65, "HISS": 0.73, "HSE06, relaxed": 0.63}, "barrier's_range_across_methods": {"eV": 0.12, "percent_of_their_mean": 18}, "zero-point_change_eV": -0.02, "rates": {"100 °C": {"prefactor_THz": 17.0, "log10_of_the_rate_per_second": {"r²SCAN": 5.0, "HSE06": 4.6, "DD-PBE0": 4.5, "HISS": 3.4, "HSE06, relaxed": 4.8}, "range_in_decades": 1.6}, "250 °C": {"prefactor_THz": 17.0, "log10_of_the_rate_per_second": {"r²SCAN": 7.3, "HSE06": 7.0, "DD-PBE0": 7.0, "HISS": 6.2, "HSE06, relaxed": 7.2}, "range_in_decades": 1.1}, "400 °C": {"prefactor_THz": 17.0, "log10_of_the_rate_per_second": {"r²SCAN": 8.6, "HSE06": 8.4, "DD-PBE0": 8.4, "HISS": 7.8, "HSE06, relaxed": 8.5}, "range_in_decades": 0.9}}, "notes": ["At the end, relaxing in HSE06 led to another structure, with a move of 0.6 Å, so that has no value."]}], "barriers_of_the_other_hops_that_were_found,_in_r²SCAN_at_the_lower_cutoff_eV": [0.84], "notes": ["r²SCAN's search also met a minimum 0.28 eV under the start, with the defect 4.1 Å away and 5 of the atoms moved by over 0.5 Å."]}, {"charge": "0", "start": {"it_is": "a peroxide ion", "bonds": ["O–O at 1.452 Å"], "its_anions": [{"atom": "O", "its_metals_(and_how_many_O_each_has)": "In at 2.18 Å (6 O), In at 2.20 Å (6 O), In at 2.37 Å (7 O)", "Bader_charge_e": -0.73}, {"atom": "O", "its_metals_(and_how_many_O_each_has)": "Ga at 2.14 Å (5 O), In at 2.19 Å (6 O)", "Bader_charge_e": -0.66}]}, "other_charges'_lowest_forms,_with_electrons_at_the_conduction_edge": {"−1": {"away_Å": 4.3, "over_this_start,_with_that_move_but_no_barrier_eV": {"r²SCAN": 0.19, "HSE06": 0.3, "DD-PBE0": -0.02, "HISS": -0.02, "HSE06, relaxed": 0.26}}, "−2": {"away_Å": 4.2, "over_this_start,_with_that_move_but_no_barrier_eV": {"r²SCAN": -0.75, "HSE06": -1.0, "DD-PBE0": -1.65, "HISS": -1.92, "HSE06, relaxed": -1.06}}}, "search": "36 relaxations at neighbouring places, 11 NEBs and 16 saddles, some of which may be the same", "hops": [{"hop": "the O–O bond passes to another pair of O", "saddles_on_the_way": 1, "film's_change": {"furthest_move": "O by 1.61 Å", "move_over_0.5_Å": "1 O", "bonds_broken": "1 Ga–O", "bonds_made": "1 In–O and 1 Ga–O"}, "saddle": {"its_unstable_mode_moves_most": "O", "bonds": ["O–O at 1.908 Å", "O–O at 1.933 Å"], "its_anions": [{"atom": "O", "its_metals_(and_how_many_O_each_has)": "In at 2.13 Å (6 O), In at 2.15 Å (6 O), In at 2.27 Å (6 O)", "Bader_charge_e": -1.05}, {"atom": "O", "its_metals_(and_how_many_O_each_has)": "Ga at 1.83 Å (4 O), In at 2.12 Å (5 O)", "Bader_charge_e": -1.06}, {"atom": "O", "its_metals_(and_how_many_O_each_has)": "In at 2.25 Å (6 O)", "Bader_charge_e": -0.59}], "moving_O's_metals": "In at 2.25 Å (6 O)", "atoms_within_3.5_Å_of_the_moving_O_xyz": "O 0.00 0.00 0.00; O 1.11 -1.55 0.09; O -1.39 1.30 -0.33; In 1.46 0.88 1.47; O 2.09 1.66 -0.32; In -0.73 -2.61 -0.29; Ga 1.72 0.94 -1.95; O -1.92 -1.66 1.29; O -2.07 -1.35 -1.44; Ga -0.99 2.66 0.82; O -0.39 1.76 2.37; O 0.23 0.48 -2.95; In -1.80 0.67 -2.32; O 0.56 -0.80 2.86; In -1.49 -0.13 2.69", "imaginary_wavenumber_cm⁻¹": 365}, "end": {"it_is": "a peroxide ion", "bonds": ["O–O at 1.501 Å"], "its_anions": [{"atom": "O", "its_metals_(and_how_many_O_each_has)": "Ga at 1.88 Å (4 O), In at 2.22 Å (5 O)", "Bader_charge_e": -0.77}, {"atom": "O", "its_metals_(and_how_many_O_each_has)": "In at 2.38 Å (6 O), In at 2.49 Å (7 O)", "Bader_charge_e": -0.66}]}, "end_over_the_start_eV": {"r²SCAN": 0.31, "HSE06": 0.35, "DD-PBE0": 0.35, "HISS": 0.4, "HSE06, relaxed": 0.34}, "barrier_eV": {"r²SCAN": 0.84, "HSE06": 1.21, "DD-PBE0": 1.23, "HISS": 1.51, "HSE06, relaxed": 1.22}, "barrier's_range_across_methods": {"eV": 0.67, "percent_of_their_mean": 56}, "zero-point_change_eV": -0.05, "rates": {"100 °C": {"prefactor_THz": 41.0, "log10_of_the_rate_per_second": {"r²SCAN": 2.2, "HSE06": -2.7, "DD-PBE0": -2.9, "HISS": -6.8, "HSE06, relaxed": -2.8}, "range_in_decades": 9.0}, "250 °C": {"prefactor_THz": 32.0, "log10_of_the_rate_per_second": {"r²SCAN": 5.4, "HSE06": 1.9, "DD-PBE0": 1.7, "HISS": -1.1, "HSE06, relaxed": 1.8}, "range_in_decades": 6.4}, "400 °C": {"prefactor_THz": 28.0, "log10_of_the_rate_per_second": {"r²SCAN": 7.1, "HSE06": 4.4, "DD-PBE0": 4.3, "HISS": 2.1, "HSE06, relaxed": 4.3}, "range_in_decades": 5.0}}}], "barriers_of_the_other_hops_that_were_found,_in_r²SCAN_at_the_lower_cutoff_eV": [1.2, 1.38, 1.38, 1.45, 1.87, 1.9, 2.2], "notes": ["In r²SCAN, HSE06, DD-PBE0, HISS and relaxed HSE06, another charge's lowest form lies under the top of every hop that was found, so it may sooner change its charge in a film that has free electrons. Doing so in place may take more."]}], "note_on_the_runs": "A run of rough relaxations has up to four, with the time of all and the steps of the longest.", "run_times": ["rough r²SCAN relaxations of a search, in our DFT code, 15 runs (181 atoms): 544 to 3,092 s each on 4 vCPUs (AMD EPYC, AMD EPYC 9755, Intel Xeon).", "rough r²SCAN bands, with their saddles and descents, in our DFT code, 33 runs (181 atoms): 211 to 4,472 s each on 4 vCPUs (AMD EPYC, AMD EPYC 9755, Intel Xeon).", "r²SCAN saddle search and single point, in our DFT code, 3 runs (181 atoms): 460 to 489 s each on 8 vCPUs (AMD EPYC 9755, Intel Xeon).", "single points in HSE06, DD-PBE0, HISS, with the search for lower states, in our DFT code, 6 runs (181 atoms): 40 to 55 s each on one H100.", "HSE06 saddle search and single point, in our DFT code, 3 runs (181 atoms): 32 to 39 s each on one H100.", "r²SCAN relaxation and single point, in our DFT code, 3 runs (181 atoms): 267 to 442 s each on 8 vCPUs (AMD EPYC 9755, Intel Xeon).", "HSE06 relaxation and single point, in our DFT code, 3 runs (181 atoms): 23 to 24 s each on one H100.", "the whole cell's rough r²SCAN force constants, by finite differences, in our DFT code, 5 runs (181 atoms): 199 to 212 s each on one H100."]}